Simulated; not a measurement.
{"formula": "Cs4Al2S5", "space_group": "P-1", "property": "effective masses", "method": {"name": "r²SCAN+rVV10 without spin–orbit coupling or phonons, as the bare bands' conductivity masses, averaged over each edge's carriers at 300 K", "program": "The DFT code and BoltzTraP2 26.3.1", "known_error": "We have no test on bands as narrow as its holes', whose masses depend strongly on the functional, and whose real carriers often hop as small polarons, while in our tests the electrons' masses of 12 semiconductors were 8% off HSE06's."}, "notes": ["A carrier's mass is the harmonic mean over directions.", "The distance to the next band is the least at one k-point, among the states within 0.1 eV of the edge.", "A density-of-states mass gives the effective density of states at 300 K, and can lie under the conductivity mass where a band isn't parabolic.", "The remaining notes are on the crystal's structure and ground state.", "The gap in r²SCAN+rVV10 is typically 20 to 30% too narrow, by our tests."], "values": {"electron_mass_mₑ": 0.57, "electron_masses_by_direction_mₑ": {"at 19° from [101]": 0.43, "at 8° from [1−1−1]": 0.54, "at 25° from [11−1]": 0.92}, "electron_density_of_states_mass_mₑ": 0.65, "effective_density_of_conduction_states_at_300_K_per_cm3": 1.3e+19, "conduction_bottom_at": "Γ", "distance_to_the_next_conduction_band_eV": 0.18, "hole_mass_mₑ": 7.6, "hole_masses_by_direction_mₑ": {"at 14° from [1−10]": 4.3, "at 6° from c": 7.3, "at 17° from [110]": 38}, "hole_density_of_states_mass_mₑ": 6.8, "effective_density_of_valence_states_at_300_K_per_cm3": 4.4e+20, "valence_top_at": "Γ", "distance_to_the_next_valence_band_eV": 0.0}, "structure": {"cell": {"a": 7.593, "b": 8.999, "c": 10.73, "alpha": 77.48, "beta": 85.97, "gamma": 80.38}, "sites": [["Cs", "2i", 0.0546, 0.1064, 0.2525], ["Cs", "2i", 0.2184, 0.5737, 0.3717], ["Cs", "2i", 0.4027, 0.7935, 0.9903], ["Cs", "2i", 0.4178, 0.8245, 0.5908], ["Al", "2i", 0.0921, 0.4137, 0.9031], ["Al", "2i", 0.2699, 0.2261, 0.7139], ["S", "2i", 0.0936, 0.1667, 0.8978], ["S", "2i", 0.1502, 0.1947, 0.5406], ["S", "2i", 0.1913, 0.455, 0.0852], ["S", "2i", 0.2577, 0.4853, 0.7247], ["S", "2i", 0.4562, 0.9038, 0.263]], "relaxed_in": "r²SCAN+rVV10", "starting_structure": "a guess, made by putting other elements into another crystal's structure, and relaxing or resizing it with learned potentials"}, "ground_state": {"method": "r²SCAN+rVV10", "program": "dft", "energy_above_hull_meV_per_atom": 0, "magnetic_order": "none"}, "run_times": {"this_property": ["r²SCAN+rVV10 single point with band energies, 6 runs (22 atoms, 18 k-points): from 20 s (bands at 46 k-points) to 94 s (bands at 320 k-points) on 16 vCPUs (Intel Xeon), summing to 5.1 min.", "BoltzTraP2, band interpolation and Boltzmann transport (22 atoms, 9 bands, 652 irreducible k-points): 22 s on 4 vCPUs (AMD EPYC).", "Together these used 83 vCPU-minutes."]}}